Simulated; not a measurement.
{"material": "Fm-3m Rb₂O(111) on P6₃mc CdS(0001)A", "family": "junctions of semiconductors and insulators", "design": {"substrate": "CdS", "film": "Rb2O", "fit": 1}, "method": "One abrupt interface between two stoichiometric slabs in vacuum, at 0 K, with the film strained to the substrate. Indices are on the axes of each space group's standard setting. Each crystal was relaxed beforehand in r²SCAN+rVV10 in VASP. The learned potential PET-MAD ranked its faces and endings, and with D3 chose the arrangement, and but for magnetic metals and some other magnets set the film's thinning and inner displacements and each slab's far face, which DFT holds as they are. r²SCAN+rVV10 in our DFT code (PAW, 480 eV, dipole correction) relaxed up to 6 Å on each side of the interface, and the same atoms of each slab alone, for up to three pairs of endings. The values are those of the pair with the highest work of separation less the cost of its two cuts, which is the potential's less what the bare slabs gain in DFT. Band edges are those of the unstrained bulk crystals in HSE06, plus any spin–orbit shift from r²SCAN in VASP, lined up by the atoms' potentials in each slab's middle, and followed to the interface along any field there.", "check_against_measurements": {"summary": "The valence offsets were compared with published measurements on 103 pairs, whatever face was measured, and the conduction offsets on 40, many of them derived from measured gaps. They were 0.91 and 0.93 eV off (root mean square). Half of the valence offsets were within 0.38 eV, but 19 missed by over 1 eV, and the worst by 3.9 eV. Sorted afterwards, those with a face that is said to be made neutral by a partly filled plane, or with a warning of a field, did no better than predicting no change, and those with a gap of over 6 eV were about 1.2 eV off. The work and the dipole are unchecked. About a fifth of the library was added after this comparison: most of its magnets, ordered alloys and semimetals, every crystal of over 24 atoms, and those with Pr, Nd or a noble gas.", "properties": {"valence offset": {"bar": "missed, with a mean error in a change of 0.92 eV, against a bar of 0.35 and 1.76 for predicting no change", "least_change_taken_as_resolved": "0.95 eV"}, "conduction offset": {"bar": "missed, with a mean error in a change of 0.70 eV, against a bar of 0.35 and 1.42 for predicting no change", "least_change_taken_as_resolved": "0.95 eV"}}}, "known_limit": "Our DFT code often warns that a k-mesh, which is shifted off Γ, lacks the crystal's symmetry. For 107 bulk crystals with that warning, the HSE06 gaps were within 0.1 eV of VASP's. Its effect on the slabs is untested.", "warnings": ["Nothing tests how far the two crystals would react in time, or whether this interface could be grown. Other faces, endings or oxygen contents can give very different values."], "caution": "Some of these results are doubtful; see the notes after them.", "substrate": {"formula": "CdS", "space_group": "P6_3mc", "lattice_lengths_A": [4.149, 4.149, 6.761], "face": "(0001)A", "cells_in_the_ending": 4, "outer_planes_before_relaxing": "Cd₃, S₄ at 0.8 Å", "on_the_relaxed_bare_face": "each element's outermost atom lies at a depth of 0.0 Å for Cd and 0.1 Å for S", "hse06_gap_eV": 2.19, "r2scan_rvv10_gap_without_spin_orbit_coupling_eV": 1.59, "spin_orbit_coupling_included": true, "bare_ionisation_energy_eV": 6.08, "bare_electron_affinity_eV": 3.89}, "film": {"formula": "Rb2O", "space_group": "Fm-3m", "lattice_lengths_A": [6.706, 6.706, 6.706], "face": "(111)", "cells_in_the_ending": 1, "outer_planes_before_relaxing": "Rb, O at 1.0 Å, Rb at 1.9 Å", "on_the_relaxed_bare_face": "each element's outermost atom lies at a depth of 0.0 Å for Rb and 1.1 Å for O", "note": "The lattice lengths are the unstrained crystal's, and the bare levels the strained film's.", "hse06_gap_eV": 2.75, "r2scan_rvv10_gap_without_spin_orbit_coupling_eV": 1.77, "spin_orbit_coupling_included": true, "bare_ionisation_energy_eV": 2.42, "bare_electron_affinity_eV": -0.32}, "fit": "3 cells of Rb₂O(111) on 4 of CdS(0001)A, with [11-2] along [11-20], in 59.6 Å² and 101 atoms; the film is strained by +1.0% and +1.0% in the plane and −1.3% along its normal", "values": {"valence_offset_eV": 0.13, "conduction_offset_eV": 0.68, "work_of_separation_J_per_m2": 0.87, "shortest_distance_across_A": 2.15, "interface_dipole_eV": -3.53, "alignment": "between types I and II, as the two valence edges are nearly level"}, "standard_errors": {}, "definitions": {"valence_offset_eV": "The film's valence edge less the substrate's.", "conduction_offset_eV": "The film's conduction edge less the substrate's.", "work_of_separation_J_per_m2": "The energy to part the interface into two relaxed slabs, with the film still strained.", "shortest_distance_across_A": "The shortest distance between an atom of the substrate and one of the film.", "interface_dipole_eV": "How far joining raises the film's levels against the substrate's, from where a common vacuum level puts them."}, "search": ["the learned potential PET-MAD, with D3's dispersion, relaxed 32 placings of 2 pairs of endings, and has a work of separation of 0.93 J/m² for this one", "CdS(0001)A is made neutral by a partly filled outer plane, and ends, before relaxing and in 4 cells of its face, in Cd₃, S₄ at 0.8 Å", "Rb₂O ends, before relaxing and in one cell of its face, in Rb, O at 1.0 Å, Rb at 1.9 Å"], "other_endings": ["in the same DFT with CdS ending in S, Cd₄ at 2.5 Å, which ranks 0.62 J/m² behind: valence offset +1.80 eV, conduction offset +2.35 eV, dipole −2.43 eV and work of separation 0.28 J/m², with a bare ionisation energy of 6.66 eV for CdS and Rb–S nearest across (its joined cell's furthest atom, of S, moved 2.11 Å; less sure, for a field in a slab, charge in r²SCAN's own bands, states deep in a bare slab's gap, a rearranged joined cell and a rearranged bare slab)"], "bonding": "shortest distance across 2.15 Å (O–Cd, the film's atom first); contacts within 1.17 times their covalent radii and 0.7 Å of both atoms' shortest: O–Cd 3.4 per nm² at 2.15–2.16 Å, Rb–S 11.7 per nm² at 3.02–3.69 Å, Rb–Cd 1.7 per nm² at 3.49 Å", "structure": {"cell_A": [[8.298, 0.0, 0.0], [-4.149, 7.187, 0.0], [0.0, 0.0, 56.0]], "symbols": "Cd S S S S Cd Cd Cd Cd S S S S Cd Cd Cd Cd S S S S Cd Cd Cd Cd S S S S Cd Cd Cd Cd S S S S Cd Cd Cd Cd S S S S Cd Cd Cd Cd S S S S Cd Cd Cd Rb O Rb Rb O Rb Rb O Rb Rb O Rb Rb O Rb Rb O Rb Rb O Rb Rb O Rb Rb O Rb Rb O Rb Rb O Rb Rb O Rb Rb O Rb Rb O Rb Rb O Rb", "substrate_atoms": 56, "positions_from_the_learned_potential_A": [[-0.06, 2.4, 7.35], [6.32, 1.29, 8.64], [4.14, 4.8, 8.28], [1.91, 1.29, 8.64], [-0.01, 4.65, 8.65], [2.19, 5.94, 9.3], [4.1, 2.54, 9.3], [-2.22, 5.96, 9.32], [-0.03, 2.43, 10.05], [2.07, 5.99, 11.92], [4.15, 2.39, 11.91], [-2.07, 5.99, 11.92], [0.0, 2.39, 12.42], [6.22, 1.2, 12.84], [4.15, 4.79, 12.84], [2.07, 1.2, 12.84], [-0.0, 4.79, 12.84], [6.22, 1.2, 15.38], [4.15, 4.79, 15.38], [2.07, 1.2, 15.38], [-0.0, 4.79, 15.38], [2.07, 5.99, 16.22], [4.15, 2.4, 16.22], [-2.07, 5.99, 16.22], [-0.0, 2.4, 16.22], [2.07, 5.99, 18.76], [4.15, 2.4, 18.76], [-2.07, 5.99, 18.76], [-0.0, 2.4, 18.76], [6.22, 1.2, 19.6], [4.15, 4.79, 19.6], [2.07, 1.2, 19.6], [-0.0, 4.79, 19.6], [6.22, 1.2, 22.14], [4.15, 4.79, 22.14], [2.07, 1.2, 22.14], [-0.0, 4.79, 22.14], [2.07, 5.99, 22.98], [4.15, 2.4, 22.98], [-2.07, 5.99, 22.98], [-0.0, 2.4, 22.98], [2.14, 6.0, 25.52], [4.22, 2.35, 25.56], [-2.32, 5.94, 25.45], [0.04, 2.43, 25.56], [6.27, 1.15, 26.46], [4.07, 4.68, 26.63], [2.15, 1.1, 26.19], [-0.07, 5.01, 26.11], [6.58, 1.29, 29.03], [3.62, 4.51, 29.09], [2.06, 1.08, 28.79], [-0.59, 5.07, 28.53], [4.27, 2.12, 29.88], [4.38, 6.78, 29.93], [0.35, 2.88, 28.42], [-2.5, 4.37, 48.65], [-1.12, 1.97, 47.5], [0.26, 4.37, 46.57], [-1.12, 1.97, 44.63], [0.26, 4.37, 43.67], [-2.5, 4.37, 42.71], [0.26, 4.37, 40.8], [-2.5, 4.37, 39.85], [-1.12, 1.97, 38.89], [-2.5, 4.37, 36.98], [-1.12, 1.97, 36.02], [0.26, 4.31, 35.15], [6.91, 1.7, 32.91], [0.24, 4.34, 32.57], [-2.04, 4.33, 31.1], [1.64, 6.76, 48.65], [3.03, 4.36, 47.5], [-3.88, 6.76, 46.57], [3.03, 4.37, 44.63], [-3.89, 6.76, 43.67], [1.65, 6.76, 42.71], [-3.89, 6.76, 40.8], [1.65, 6.76, 39.85], [3.03, 4.37, 38.89], [1.65, 6.76, 36.98], [3.03, 4.37, 36.02], [-3.85, 6.81, 35.07], [3.14, 4.55, 32.99], [-3.77, 6.8, 32.09], [1.21, 6.07, 30.7], [1.64, 1.97, 48.65], [-1.12, 6.76, 47.5], [4.41, 1.97, 46.57], [-1.12, 6.76, 44.63], [4.41, 1.97, 43.67], [1.65, 1.97, 42.71], [4.41, 1.97, 40.8], [1.65, 1.97, 39.85], [-1.12, 6.76, 38.89], [1.65, 1.97, 36.98], [-1.12, 6.76, 36.02], [4.38, 2.04, 35.06], [-1.03, 6.74, 33.12], [4.29, 1.99, 32.05], [1.51, 2.19, 31.66]], "relaxed_positions_A": [[-0.06, 2.4, 7.35], [6.32, 1.29, 8.64], [4.14, 4.8, 8.28], [1.91, 1.29, 8.64], [-0.01, 4.65, 8.65], [2.19, 5.94, 9.3], [4.1, 2.54, 9.3], [-2.22, 5.96, 9.32], [-0.03, 2.43, 10.05], [2.07, 5.99, 11.92], [4.15, 2.39, 11.91], [-2.07, 5.99, 11.92], [0.0, 2.39, 12.42], [6.22, 1.2, 12.84], [4.15, 4.79, 12.84], [2.07, 1.2, 12.84], [0.0, 4.79, 12.84], [6.22, 1.2, 15.38], [4.15, 4.79, 15.38], [2.07, 1.2, 15.38], [0.0, 4.79, 15.38], [2.07, 5.99, 16.22], [4.15, 2.4, 16.22], [-2.07, 5.99, 16.22], [0.0, 2.4, 16.22], [2.07, 5.99, 18.76], [4.15, 2.4, 18.76], [-2.07, 5.99, 18.76], [0.0, 2.4, 18.76], [6.22, 1.2, 19.6], [4.15, 4.79, 19.6], [2.07, 1.2, 19.6], [0.0, 4.79, 19.6], [6.22, 1.2, 22.14], [4.15, 4.79, 22.14], [2.07, 1.2, 22.14], [0.0, 4.79, 22.14], [2.07, 5.99, 22.98], [4.15, 2.4, 22.98], [-2.07, 5.99, 22.98], [0.0, 2.4, 22.98], [2.14, 6.0, 25.51], [4.23, 2.35, 25.55], [-2.31, 5.93, 25.44], [0.04, 2.44, 25.54], [6.29, 1.16, 26.47], [4.07, 4.67, 26.63], [2.15, 1.1, 26.21], [-0.07, 5.01, 26.12], [6.59, 1.31, 29.02], [3.6, 4.51, 29.08], [2.06, 1.08, 28.79], [-0.57, 5.09, 28.54], [4.26, 2.11, 29.88], [4.37, 6.78, 29.94], [0.37, 2.9, 28.49], [-2.51, 4.37, 48.61], [-1.13, 1.97, 47.46], [0.26, 4.37, 46.53], [-1.13, 1.97, 44.59], [0.26, 4.37, 43.63], [-2.51, 4.37, 42.68], [0.26, 4.37, 40.76], [-2.51, 4.37, 39.81], [-1.13, 1.97, 38.85], [-2.51, 4.37, 36.94], [-1.13, 1.97, 35.99], [0.26, 4.31, 35.16], [6.92, 1.71, 32.96], [0.23, 4.32, 32.56], [-2.06, 4.32, 31.12], [1.64, 6.76, 48.61], [3.02, 4.36, 47.46], [-3.89, 6.76, 46.53], [3.02, 4.37, 44.59], [-3.89, 6.77, 43.63], [1.64, 6.77, 42.68], [-3.89, 6.77, 40.76], [1.64, 6.77, 39.81], [3.02, 4.37, 38.85], [1.64, 6.77, 36.94], [3.02, 4.37, 35.99], [-3.86, 6.81, 35.06], [3.16, 4.54, 33.02], [-3.78, 6.8, 32.08], [1.22, 6.1, 30.75], [1.64, 1.97, 48.61], [-1.13, 6.76, 47.46], [4.41, 1.97, 46.53], [-1.13, 6.76, 44.59], [4.41, 1.97, 43.63], [1.64, 1.97, 42.68], [4.41, 1.97, 40.76], [1.64, 1.97, 39.81], [-1.13, 6.77, 38.85], [1.64, 1.97, 36.94], [-1.13, 6.77, 35.99], [4.37, 2.03, 35.05], [-1.04, 6.74, 33.14], [4.3, 2.0, 32.04], [1.52, 2.16, 31.7]], "largest_force_eV_per_A": 0.076}, "notes_on_the_results": {"warnings": ["The slab of CdS carries a field, by which its levels are put 0.22 eV higher at the interface than in its middle. The values are less sure for that.", "CdS's bare levels, and so the dipole, are those of its partly filled plane, and may be far from a real surface's. So may the line-up, where the crystals hardly bond.", "Alone, the slab of Rb₂O has states deep in its gap, as a face that isn't fully reconstructed does. Its bare levels, the dipole and the work may therefore be far from a real surface's, and so may the line-up where the crystals hardly bond.", "The joined cell has rearranged, moving an atom of Cd in CdS by 2.0 Å, and another search could end elsewhere."]}, "run_times": ["structure search with the learned potential PET-MAD and D3 (101 atoms): 256 s on 16 vCPUs (AMD EPYC).", "r²SCAN+rVV10 potentials and edges of a bulk crystal in our DFT code, 2 runs (3 to 4 atoms): 5 to 9 s each on 16 vCPUs (Intel Xeon).", "HSE06 band edges of a bulk crystal in our DFT code, 2 runs (3 to 4 atoms): 5 to 23 s each on 16 vCPUs (AMD EPYC, Intel Xeon).", "r²SCAN+rVV10 relaxation of a slab in our DFT code, 4 runs (56 to 101 atoms): 35 to 389 s each on 16 vCPUs (AMD EPYC, Intel Xeon).", "r²SCAN+rVV10 single point of a slab in our DFT code, 4 runs (56 to 101 atoms): 65 to 481 s each on 16 vCPUs (AMD EPYC, Intel Xeon).", "r²SCAN+rVV10 relaxation of a slab in our DFT code (45 atoms): 52 s on 16 vCPUs (AMD EPYC).", "r²SCAN+rVV10 single point of a slab in our DFT code (45 atoms): 156 s on 16 vCPUs (Intel Xeon)."]}